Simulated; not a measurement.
{"material": "I4/mmm NbGa₃(112) on P2₁/c Sr₂B₂O₅(001)", "family": "metals on semiconductors and insulators", "design": {"substrate": "Sr2B2O5", "film": "NbGa3", "fit": 1}, "method": "One abrupt interface between two stoichiometric slabs in vacuum, at 0 K, with the film strained to the substrate. Indices are on the axes of each space group's standard setting. Each crystal was relaxed beforehand in r²SCAN+rVV10 in VASP. The learned potential PET-MAD ranked its faces and endings, and with D3 chose the arrangement, and but for magnetic metals and some other magnets set the film's thinning and inner displacements and each slab's far face, which DFT holds as they are. r²SCAN+rVV10 in our DFT code (PAW, 480 eV, dipole correction) relaxed up to 6 Å on each side of the interface, and the same atoms of each slab alone, for up to three pairs of endings. The values are those of the pair with the highest work of separation less the cost of its two cuts, which is the potential's less what the bare slabs gain in DFT. Band edges are those of the unstrained bulk crystals in HSE06, plus any spin–orbit shift from r²SCAN in VASP, lined up by the atoms' potentials in each slab's middle, and followed to the interface along any field there.", "check_against_measurements": {"summary": "The barriers were compared with published measurements on 249 pairs, whatever face was measured and with a pair's two barriers related by its measured gap, and were 0.45 eV off for electrons and 0.53 for holes (root mean square), with the largest misses on wide gaps. Their differences between two substrates under one metal beat predicting none, though for electrons only narrowly without the gaps of over 5 eV, but those between two metals on one substrate didn't: they were 0.44 eV off against 0.38, though 70% of those measured at 0.2 eV or more had the right sign. The works were compared with those of 62 pairs, mostly from liquid drops on ceramics or glass and then raised by 28% (the median by which the solid metals' calculated surface energies exceed their liquids' measured surface tensions), and were 0.76 J/m² too high on average, most of all on nitrides, SiC and diamond, and their differences were worse than predicting none (1.04 against 0.54 J/m²). The dipole is unchecked. Where two metals' barriers were calculated to differ by 0.65 eV or more, the measured difference was typically a third of that, so a ranking of metals is the calculation's, and may not hold in real contacts. The 25 electron barriers that were calculated at 0.6 eV or less, with 1.5 eV or more for holes, were 0.5 eV too low on average. About a fifth of the library was added after this comparison: most of its magnets, ordered alloys and semimetals, every crystal of over 24 atoms, and those with Pr, Nd or a noble gas. Eleven electron barriers with those metals, seven of them Cr's, were then 0.77 eV off, or 0.43 without Cr on BN, which was 2.2 eV too low. Three more were stopped unfinished.", "properties": {"electron barrier": {"bar": "missed, with an error in a change of substrate of 0.63 eV, against a bar of 0.40 and 1.31 for predicting no change", "least_change_taken_as_resolved": "0.65 eV"}, "hole barrier": {"bar": "missed, with an error in a change of substrate of 0.80 eV, against a bar of 0.40 and 1.71 for predicting no change", "least_change_taken_as_resolved": "0.8 eV"}}, "failed": {"a barrier's change between two metals on one substrate": "an error of 0.44 eV, against a bar of 0.40 and 0.38 for predicting no change", "work of separation": "an error in a change of 1.04 J/m², against a bar of 0.45 and 0.54 for predicting no change"}}, "known_limit": "Against measurements of liquid metals on crystals with a gap, this method's works of separation did worse than predicting no change. They are those of ideal, clean faces, and can be many times the measured ones, above all on diamond, SiC and nitrides.", "warnings": ["Only those faces of Sr₂B₂O₅ that have small cells were tried, so it may have one of lower energy.", "Nothing tests how far the two crystals would react in time, or whether this interface could be grown. Other faces, endings or oxygen contents can give very different values."], "caution": "Some of these results are doubtful; see the notes after them.", "substrate": {"formula": "Sr2B2O5", "space_group": "P2_1/c", "lattice_lengths_A": [7.723, 5.335, 11.824], "face": "(001)", "cells_in_the_ending": 1, "outer_planes_before_relaxing": "SrO₂, SrO at 0.4 Å, B₂O at 1.0 Å, O₂ at 2.0 Å", "on_the_relaxed_bare_face": "each element's outermost atom lies at a depth of 0.0 Å for O, 0.3 Å for Sr and 0.9 Å for B", "hse06_gap_eV": 6.17, "r2scan_rvv10_gap_without_spin_orbit_coupling_eV": 4.93, "spin_orbit_coupling_included": true, "bare_ionisation_energy_eV": 6.19, "bare_electron_affinity_eV": 0.02}, "film": {"formula": "NbGa3", "space_group": "I4/mmm", "lattice_lengths_A": [3.779, 3.779, 8.69], "face": "(112)", "cells_in_the_ending": 1, "outer_planes_before_relaxing": "NbGa₃, NbGa₃ at 2.3 Å", "on_the_relaxed_bare_face": "each element's outermost atom lies at a depth of 0.0 Å for Ga and 0.5 Å for Nb", "note": "The lattice lengths are the unstrained crystal's, and the bare levels the strained film's.", "bare_work_function_eV": 4.36}, "fit": "3 cells of NbGa₃(112) on 2 of Sr₂B₂O₅(001), with [1-10] along [010], in 82.4 Å² and 216 atoms; the film is strained by +0.9% and −0.2% in the plane and +0.0% along its normal", "values": {"electron_barrier_eV": 2.39, "hole_barrier_eV": 3.78, "work_of_separation_J_per_m2": 0.89, "shortest_distance_across_A": 2.11, "interface_dipole_eV": 1.96}, "standard_errors": {}, "definitions": {"electron_barrier_eV": "The substrate's conduction edge less the Fermi level.", "hole_barrier_eV": "The Fermi level less the substrate's valence edge.", "work_of_separation_J_per_m2": "The energy to part the interface into two relaxed slabs, with the film still strained.", "shortest_distance_across_A": "The shortest distance between an atom of the substrate and one of the film.", "interface_dipole_eV": "How far joining raises the film's levels against the substrate's, from where a common vacuum level puts them."}, "search": ["the learned potential PET-MAD, with D3's dispersion, relaxed 32 placings, and has a work of separation of 1.08 J/m² for this one", "Sr₂B₂O₅ ends, before relaxing and in one cell of its face, in SrO₂, SrO at 0.4 Å, B₂O at 1.0 Å, O₂ at 2.0 Å", "NbGa₃ ends, before relaxing and in one cell of its face, in NbGa₃, NbGa₃ at 2.3 Å"], "other_endings": [], "bonding": "shortest distance across 2.11 Å (Nb–O, the film's atom first); contacts within 1.17 times their covalent radii and 0.7 Å of both atoms' shortest: Nb–O 3.6 per nm² at 2.11–2.23 Å, Ga–Sr 12.1 per nm² at 3.07–3.56 Å", "structure": {"cell_A": [[5.335, 0.0, 0.0], [0.0, 15.445, 0.0], [0.0, 0.0, 50.4]], "symbols": "O Sr O O Sr B B O O O O B B Sr O O Sr O O Sr O O Sr B B O O O O B B Sr O O Sr O O Sr O O Sr B B O O O O B B Sr O O Sr O O Sr O O Sr B B O O O O B B Sr O O Sr O O Sr O O Sr B B O O O O B B Sr O O Sr O O Sr O O Sr B B O O O O B B Sr O O Sr O O Sr O O Sr B B O O O O B B Sr O O Sr O O Sr O O Sr B B O O O O B B Sr O O Sr O Nb Ga Ga Ga Nb Ga Ga Ga Nb Ga Ga Ga Nb Ga Ga Ga Nb Ga Ga Ga Nb Ga Ga Ga Nb Ga Ga Ga Nb Ga Ga Ga Nb Ga Ga Ga Nb Ga Ga Ga Nb Ga Ga Ga Nb Ga Ga Ga Nb Ga Ga Ga Nb Ga Ga Ga Nb Ga Ga Ga Nb Ga Ga Ga Nb Ga Ga Ga Nb Ga Ga Ga", "substrate_atoms": 144, "positions_from_the_learned_potential_A": [[4.66, 6.99, 7.31], [3.1, 1.36, 7.58], [4.44, 3.32, 7.77], [1.51, 3.15, 7.6], [2.91, 5.23, 7.83], [0.36, 3.57, 8.16], [0.14, 7.44, 8.28], [1.49, 7.33, 8.4], [4.73, 0.46, 9.29], [0.6, 4.43, 9.31], [3.78, 5.24, 10.14], [5.13, 5.14, 10.26], [4.94, 1.27, 10.43], [2.41, 7.31, 10.86], [3.79, 1.73, 11.0], [0.82, 1.46, 11.0], [2.19, 3.53, 11.2], [0.54, 5.65, 11.29], [3.18, 7.28, 13.21], [4.85, 1.72, 13.31], [3.49, 3.8, 13.46], [1.13, 3.5, 13.54], [5.09, 5.65, 13.64], [2.3, 3.96, 14.08], [2.42, 0.1, 14.21], [1.07, 0.01, 14.35], [3.22, 0.87, 15.13], [2.12, 4.72, 15.26], [4.26, 5.58, 16.05], [2.92, 5.49, 16.19], [3.04, 1.63, 16.32], [0.24, 7.67, 16.75], [4.2, 2.08, 16.86], [1.85, 1.79, 16.93], [0.48, 3.87, 17.09], [2.16, 6.03, 17.18], [4.83, 7.64, 19.12], [3.15, 2.08, 19.21], [4.52, 4.15, 19.36], [1.54, 3.86, 19.44], [2.91, 6.0, 19.54], [0.37, 4.31, 19.98], [0.25, 0.46, 20.11], [1.6, 0.37, 20.25], [4.78, 1.22, 21.03], [0.55, 5.08, 21.16], [3.74, 5.93, 21.95], [5.09, 5.84, 22.09], [4.96, 1.99, 22.22], [2.43, 0.3, 22.66], [3.8, 2.44, 22.76], [0.82, 2.15, 22.84], [2.19, 4.23, 22.99], [0.51, 6.38, 23.08], [3.18, 0.45, 25.12], [4.8, 2.43, 25.13], [3.4, 4.58, 25.32], [1.11, 4.14, 25.82], [5.13, 6.32, 25.39], [2.32, 4.72, 26.11], [2.24, 0.6, 26.08], [0.89, 0.54, 25.92], [2.63, 0.83, 27.45], [2.24, 5.56, 27.28], [4.46, 6.21, 27.88], [3.13, 6.3, 28.13], [3.11, 1.99, 28.12], [0.36, 0.46, 28.41], [4.33, 2.45, 27.75], [2.26, 2.49, 29.07], [0.46, 4.24, 28.49], [2.51, 7.06, 29.09], [4.66, 14.72, 7.31], [3.1, 9.08, 7.58], [4.44, 11.05, 7.77], [1.51, 10.87, 7.6], [2.91, 12.95, 7.83], [0.36, 11.29, 8.16], [0.14, 15.16, 8.28], [1.49, 15.05, 8.4], [4.73, 8.19, 9.29], [0.6, 12.16, 9.31], [3.78, 12.96, 10.14], [5.13, 12.86, 10.26], [4.94, 8.99, 10.43], [2.41, 15.03, 10.86], [3.79, 9.45, 11.0], [0.82, 9.18, 11.0], [2.19, 11.25, 11.2], [0.54, 13.37, 11.29], [3.18, 15.01, 13.21], [4.85, 9.44, 13.31], [3.49, 11.52, 13.46], [1.13, 11.23, 13.54], [5.09, 13.37, 13.64], [2.3, 11.68, 14.08], [2.42, 7.82, 14.21], [1.07, 7.73, 14.35], [3.22, 8.59, 15.13], [2.12, 12.44, 15.26], [4.26, 13.3, 16.05], [2.92, 13.21, 16.19], [3.04, 9.35, 16.32], [0.24, 15.39, 16.75], [4.2, 9.81, 16.86], [1.85, 9.52, 16.93], [0.48, 11.59, 17.09], [2.16, 13.75, 17.18], [4.83, 15.36, 19.12], [3.15, 9.8, 19.21], [4.52, 11.87, 19.36], [1.54, 11.58, 19.44], [2.91, 13.72, 19.54], [0.37, 12.04, 19.98], [0.25, 8.18, 20.11], [1.6, 8.09, 20.25], [4.78, 8.95, 21.03], [0.55, 12.8, 21.16], [3.74, 13.66, 21.95], [5.09, 13.57, 22.09], [4.96, 9.71, 22.22], [2.43, 8.02, 22.66], [3.8, 10.16, 22.76], [0.82, 9.87, 22.84], [2.19, 11.95, 22.99], [0.51, 14.11, 23.08], [3.36, 7.91, 24.87], [4.93, 10.08, 25.04], [3.4, 12.07, 25.32], [1.02, 12.02, 25.39], [4.88, 14.04, 25.32], [2.22, 12.39, 25.9], [2.61, 8.38, 25.89], [1.26, 8.31, 25.98], [3.45, 9.02, 26.87], [2.15, 13.28, 27.02], [4.35, 13.88, 27.82], [3.1, 13.45, 28.08], [3.07, 9.86, 27.96], [0.38, 8.29, 28.37], [4.12, 10.22, 28.76], [1.8, 10.23, 28.06], [0.44, 12.02, 28.52], [2.59, 13.09, 29.29], [5.2, 5.66, 42.57], [2.52, 5.63, 43.09], [3.91, 3.06, 42.73], [1.15, 3.05, 42.74], [2.53, 7.04, 40.43], [5.19, 7.13, 40.42], [1.21, 4.49, 40.46], [3.84, 4.49, 40.46], [5.19, 3.3, 38.15], [2.52, 3.31, 38.15], [3.86, 5.88, 38.15], [1.19, 5.88, 38.15], [2.52, 4.72, 35.9], [5.19, 4.74, 35.91], [1.19, 7.3, 35.87], [3.86, 7.31, 35.86], [5.19, 6.12, 33.66], [2.53, 6.1, 33.6], [3.84, 3.54, 33.59], [1.16, 3.52, 33.63], [2.43, 2.38, 31.26], [5.16, 7.56, 31.3], [1.16, 4.94, 31.48], [3.84, 4.94, 31.35], [5.2, 10.81, 42.57], [2.52, 10.77, 43.09], [3.91, 8.21, 42.73], [1.15, 8.2, 42.74], [2.53, 12.18, 40.43], [5.19, 12.28, 40.42], [1.21, 9.63, 40.46], [3.84, 9.64, 40.46], [5.19, 8.45, 38.15], [2.52, 8.46, 38.15], [3.86, 11.03, 38.15], [1.19, 11.03, 38.15], [2.53, 9.86, 35.88], [5.19, 9.87, 35.88], [1.2, 12.42, 35.88], [3.87, 12.43, 35.86], [5.21, 11.28, 33.62], [2.55, 11.16, 33.54], [3.87, 8.71, 33.52], [1.2, 8.69, 33.54], [2.51, 7.41, 31.26], [5.17, 12.88, 31.39], [1.26, 10.13, 31.28], [3.82, 10.12, 30.94], [5.2, 0.51, 42.57], [2.52, 0.48, 43.09], [3.91, 13.36, 42.73], [1.15, 13.35, 42.74], [2.53, 1.89, 40.43], [5.19, 1.98, 40.42], [1.21, 14.78, 40.46], [3.84, 14.78, 40.46], [5.19, 13.6, 38.15], [2.52, 13.6, 38.15], [3.86, 0.73, 38.15], [1.19, 0.73, 38.15], [2.52, 15.03, 35.9], [5.19, 15.01, 35.9], [1.18, 2.15, 35.9], [3.85, 2.16, 35.89], [5.18, 1.01, 33.69], [2.51, 0.97, 33.6], [3.84, 13.87, 33.6], [1.21, 13.84, 33.63], [2.52, 12.74, 31.35], [5.09, 2.37, 31.22], [1.16, 15.33, 31.46], [3.82, 15.37, 31.33]], "relaxed_positions_A": [[4.66, 6.99, 7.31], [3.1, 1.36, 7.58], [4.44, 3.32, 7.77], [1.51, 3.15, 7.6], [2.91, 5.23, 7.83], [0.36, 3.57, 8.16], [0.14, 7.44, 8.28], [1.49, 7.33, 8.4], [4.73, 0.46, 9.29], [0.6, 4.43, 9.31], [3.78, 5.24, 10.14], [5.13, 5.14, 10.26], [4.94, 1.27, 10.43], [2.41, 7.31, 10.86], [3.79, 1.73, 11.0], [0.82, 1.46, 11.0], [2.19, 3.53, 11.2], [0.54, 5.65, 11.29], [3.18, 7.28, 13.21], [4.85, 1.72, 13.31], [3.49, 3.8, 13.46], [1.13, 3.5, 13.54], [5.09, 5.65, 13.64], [2.3, 3.96, 14.08], [2.42, 0.1, 14.21], [1.07, 0.01, 14.35], [3.22, 0.87, 15.13], [2.12, 4.72, 15.26], [4.26, 5.58, 16.05], [2.92, 5.49, 16.19], [3.04, 1.63, 16.32], [0.24, 7.67, 16.75], [4.2, 2.08, 16.86], [1.85, 1.79, 16.93], [0.48, 3.87, 17.09], [2.16, 6.03, 17.18], [4.83, 7.64, 19.12], [3.15, 2.08, 19.21], [4.52, 4.15, 19.36], [1.54, 3.86, 19.44], [2.91, 6.0, 19.54], [0.37, 4.31, 19.98], [0.25, 0.46, 20.11], [1.6, 0.37, 20.25], [4.78, 1.22, 21.03], [0.55, 5.08, 21.16], [3.74, 5.93, 21.95], [5.09, 5.84, 22.09], [4.96, 1.99, 22.22], [2.43, 0.3, 22.66], [3.8, 2.44, 22.76], [0.82, 2.15, 22.84], [2.19, 4.23, 22.99], [0.51, 6.38, 23.08], [3.22, 0.46, 25.09], [4.85, 2.43, 25.19], [3.42, 4.4, 25.38], [1.09, 4.21, 25.84], [5.03, 6.3, 25.39], [2.34, 4.69, 26.13], [2.31, 0.62, 26.08], [0.96, 0.57, 25.94], [2.74, 0.87, 27.43], [2.33, 5.52, 27.32], [4.55, 6.23, 27.9], [3.22, 6.31, 28.13], [3.22, 2.0, 28.15], [0.51, 0.46, 28.48], [4.46, 2.44, 27.83], [2.37, 2.48, 29.1], [0.53, 4.29, 28.54], [2.61, 7.11, 29.07], [4.66, 14.72, 7.31], [3.1, 9.08, 7.58], [4.44, 11.05, 7.77], [1.51, 10.87, 7.6], [2.91, 12.95, 7.83], [0.36, 11.29, 8.16], [0.14, 15.16, 8.28], [1.49, 15.05, 8.4], [4.73, 8.19, 9.29], [0.6, 12.16, 9.31], [3.78, 12.96, 10.14], [5.13, 12.86, 10.26], [4.94, 8.99, 10.43], [2.41, 15.03, 10.86], [3.79, 9.45, 11.0], [0.82, 9.18, 11.0], [2.19, 11.25, 11.2], [0.54, 13.37, 11.29], [3.18, 15.01, 13.21], [4.85, 9.44, 13.31], [3.49, 11.52, 13.46], [1.13, 11.23, 13.54], [5.09, 13.37, 13.64], [2.3, 11.68, 14.08], [2.42, 7.82, 14.21], [1.07, 7.73, 14.35], [3.22, 8.59, 15.13], [2.12, 12.44, 15.26], [4.26, 13.3, 16.05], [2.92, 13.21, 16.19], [3.04, 9.35, 16.32], [0.24, 15.39, 16.75], [4.2, 9.81, 16.86], [1.85, 9.52, 16.93], [0.48, 11.59, 17.09], [2.16, 13.75, 17.18], [4.83, 15.36, 19.12], [3.15, 9.8, 19.21], [4.52, 11.87, 19.36], [1.54, 11.58, 19.44], [2.91, 13.72, 19.54], [0.37, 12.04, 19.98], [0.25, 8.18, 20.11], [1.6, 8.09, 20.25], [4.78, 8.95, 21.03], [0.55, 12.8, 21.16], [3.74, 13.66, 21.95], [5.09, 13.57, 22.09], [4.96, 9.71, 22.22], [2.43, 8.02, 22.66], [3.8, 10.16, 22.76], [0.82, 9.87, 22.84], [2.19, 11.95, 22.99], [0.51, 14.11, 23.08], [2.83, 7.21, 24.83], [4.98, 10.21, 25.15], [3.44, 12.19, 25.15], [1.09, 12.11, 25.44], [4.93, 14.09, 25.37], [2.33, 12.48, 25.86], [2.33, 8.07, 25.74], [1.01, 8.3, 25.94], [3.33, 8.76, 26.48], [2.36, 13.31, 27.01], [4.53, 13.9, 27.88], [3.28, 13.46, 28.11], [3.19, 9.83, 27.44], [0.43, 8.39, 28.38], [4.4, 10.41, 27.66], [2.01, 10.15, 27.94], [0.65, 11.98, 28.43], [2.71, 13.14, 29.3], [5.28, 5.67, 42.67], [2.61, 5.63, 43.19], [3.99, 3.07, 42.83], [1.23, 3.06, 42.84], [2.61, 7.04, 40.53], [5.28, 7.13, 40.52], [1.29, 4.49, 40.56], [3.92, 4.49, 40.56], [5.27, 3.31, 38.25], [2.6, 3.31, 38.25], [3.94, 5.88, 38.25], [1.27, 5.88, 38.25], [2.6, 4.71, 35.98], [5.27, 4.71, 35.98], [1.27, 7.29, 35.96], [3.93, 7.3, 35.95], [5.27, 6.08, 33.74], [2.61, 6.06, 33.65], [3.94, 3.5, 33.68], [1.26, 3.48, 33.71], [2.54, 2.31, 31.32], [5.27, 7.22, 31.21], [1.28, 4.88, 31.55], [3.92, 4.87, 31.41], [5.28, 10.82, 42.67], [2.61, 10.78, 43.19], [3.99, 8.22, 42.83], [1.23, 8.21, 42.84], [2.61, 12.19, 40.53], [5.28, 12.28, 40.52], [1.29, 9.64, 40.56], [3.92, 9.64, 40.56], [5.27, 8.46, 38.25], [2.6, 8.46, 38.25], [3.94, 11.03, 38.25], [1.27, 11.03, 38.25], [2.6, 9.85, 35.96], [5.27, 9.81, 35.93], [1.27, 12.41, 35.97], [3.94, 12.41, 35.96], [5.29, 11.25, 33.73], [2.62, 11.09, 33.56], [3.96, 8.65, 33.55], [1.26, 8.64, 33.57], [2.62, 7.3, 31.22], [5.32, 12.65, 31.34], [1.3, 10.12, 31.27], [4.0, 10.13, 31.2], [5.28, 0.52, 42.67], [2.61, 0.48, 43.19], [3.99, 13.37, 42.83], [1.23, 13.36, 42.84], [2.61, 1.89, 40.53], [5.28, 1.99, 40.52], [1.29, 14.79, 40.56], [3.92, 14.79, 40.56], [5.27, 13.61, 38.25], [2.6, 13.61, 38.25], [3.94, 0.74, 38.25], [1.27, 0.74, 38.25], [2.6, 15.01, 35.98], [5.27, 14.97, 35.96], [1.27, 2.13, 36.0], [3.93, 2.14, 35.99], [5.27, 0.97, 33.75], [2.61, 0.91, 33.66], [3.95, 13.81, 33.67], [1.28, 13.78, 33.7], [2.66, 12.69, 31.36], [5.2, 2.25, 31.24], [1.27, 15.25, 31.53], [3.93, 15.28, 31.41]], "largest_force_eV_per_A": 0.069}, "notes_on_the_results": {"warnings": ["The joined cell has rearranged, moving an atom of O in Sr₂B₂O₅ by 1.5 Å, and another search could end elsewhere."]}, "run_times": ["structure search with the learned potential PET-MAD and D3 (216 atoms): 791 s on 16 vCPUs (AMD EPYC).", "r²SCAN+rVV10 potentials and edges of a bulk crystal in our DFT code (36 atoms): 8 s on 16 vCPUs (AMD EPYC).", "HSE06 band edges of a bulk crystal in our DFT code (36 atoms): 28 s on 60 vCPUs (AMD EPYC).", "r²SCAN+rVV10 relaxation of a slab in our DFT code, 3 runs (72 to 216 atoms): 120 to 2,596 s each on 16 vCPUs (AMD EPYC).", "r²SCAN+rVV10 single point of a slab in our DFT code (216 atoms): 227 s on 60 vCPUs (AMD EPYC).", "r²SCAN+rVV10 single point of a slab in our DFT code, 2 runs (72 to 144 atoms): 86 to 118 s each on 16 vCPUs (AMD EPYC)."]}